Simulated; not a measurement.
{"property": "binding of a point defect to a dislocation", "host": "Al", "host_structure": "fcc", "dislocation": "1/2⟨110⟩ 60° dislocation", "burgers_vector": "1/2⟨110⟩, 2.84 Å long", "line": "⟨110⟩", "glide_plane": "{111}", "defect": "Si in place of Al", "series": ["Substitutes for Al, and its vacancy, at the 1/2⟨110⟩ 60° dislocation in Al, by defect", "Si in place of Al at the dislocations of Al, by dislocation", "Substitutional Si at the 1/2⟨110⟩ 60° dislocation in fcc elements, by host"], "definition": "The defect's energy in the perfect crystal less that at its best place found at the core, each over the same cell without it, so that a positive value means attraction. The defect is defined by the atoms added and removed, and may take any shape.", "cell": "A periodic cell of 630 atoms, 8.5 Å long along the line, has two straight dislocations of opposite sign. Each lies 24 Å from the nearest other, and the cell was strained to cancel its mean normal stresses across the line, which leaves shear stresses of up to 0.4 GPa. Like dislocations repeat every 43 Å on a glide plane, which makes a split or spread core narrower than a lone one. One dislocation takes the defect.", "method": "Plane-wave PAW DFT in our DFT code, at 0 K, with no vibrations or spin–orbit coupling. Every run has a cutoff of 330 eV (the middle of its fade, and below the program's default for many elements) and Gaussian smearing of 0.25 eV. PBEsol relaxed the structures, at its own lattice. The values in r²SCAN and RPBE are single points on those, scaled to each one's own volume. Each supercell's energy follows our DFT code's search for lower electronic states, magnetic ones included. The reference is a perfect supercell of 243 atoms with the same length along the line. Forces are under 0.02 eV/Å, with the atoms over 11 Å across the line from the defect held, on a 1×1×2 k-mesh that is shifted by a quarter step. Half-shifted meshes of 2×2×7 and 3×3×7 in the two cells, run from the same moments with no new search, change PBEsol's binding by -0.02 eV, which is added to each method's value. They also decide between places within 0.08 eV.", "search": "At the core the learned potential PET-MAD made 39 relaxations, from unlike sites and from random leaps. DFT relaxed 6 structures: the lowest of those and some sites picked for their strain or bonding. The perfect crystal was searched likewise, with 1 in DFT.", "known_errors": "This kind of calculation narrowly missed its check against measurements. r²SCAN gave 9 of 13 bindings within a factor of 1.5 (median error 18%), while H in Al, N in Fe, O in Ta and Ag in Al were 36 to 70% too weak. Differences between like cases had 13 of 16 signs right, but a median error of 53%, where 50% was allowed. That covers only the hosts Al, Fe, Ni, Cu, Ag, Ta and W. In a test with embedded-atom potentials, this cell bound a vacancy 15% more strongly in Al and 26% more strongly in Cu than a cell over twice as wide. In 5 DFT repeats, a line at least half as long again changed the binding by 0.015 eV (3%) on average. In 11 random cases, a search twice as wide and from another seed changed none by over 0.03 eV (3%). On nine bindings in Al, Cu, Mo and W, eight of them in smaller cells, r²SCAN in VASP differed by 0.012 eV (2%) on average, and by at most 0.035 eV (9%). On 27 in Al, Nb and Ta it differed by 0.029 eV (4%) on average, and most for Fe, whose moments differed too: by 0.12 eV (14%) in Ta, and by 0.23 eV in Nb, where our DFT code found no binding. In 58 tests of r²SCAN, PBEsol and RPBE on small cells, these settings gave forces within 0.5% of those at 600 eV with the default cores.", "binding_energy_eV": {"PBEsol": 0.15, "r²SCAN": 0.2, "RPBE": 0.14}, "agreement": "All find attraction. They span 0.06 eV, or 37% of their mean size.", "by_place": {"about": "PBEsol's binding at each unlike place that it relaxed, on the relaxations' mesh, plus the finer meshes' change of the best place's binding. So the other rows can be 0.1 eV off.", "columns": ["x from the core's middle (Å)", "y", "the clean site's volume (% over the crystal's)", "nearest atoms", "binding (eV)"], "rows": [[-2.6, -1.1, -2.3, "11 Al at 2.65–2.86 Å", 0.15], [4.4, -1.0, -0.4, "11 Al at 2.63–2.88 Å", 0.12], [2.0, -1.1, -1.1, "12 Al at 2.63–3.23 Å", 0.11], [-1.9, -3.4, -2.6, "12 Al at 2.72–2.90 Å", 0.06], [6.2, -12.6, -0.1, "12 Al at 2.79–2.83 Å", 0.0, "between the dislocations"], [-2.6, 1.4, 8.2, "12 Al at 2.69–3.34 Å", -0.04]]}, "structures_in_PBEsol": {"about": "Of the main states. Atoms are given in Å from the guest, with z along the line, and at the core y normal to {111}. The crystal's nearest neighbours are 2.84 Å apart. A Löwdin charge depends on its basis, and suits only a comparison of the two places.", "clean_core": {"atoms_unlike_the_crystal's_by_common_neighbour_analysis_in_2.84_ang_of_line": {"hcp": 4, "other": 4}}, "at_the_core": {"ang_from_the_core's_middle": 2.8, "side": "the extra half-plane's (compressed)", "clean_site's_Voronoi_volume_percent_over_the_crystal's": -2.3, "nearest_atoms": "11 Al at 2.65–2.86 Å", "ang_off_its_site": 0.05, "host_atoms_that_moved_over_0.3_bonds": 0, "Lowdin_charge_e": 0.02, "moment_added_to_the_cell_muB": 0.0, "atoms": ["Si 0.00 0.00 0.00", "Al 2.26 0.08 1.38", "Al -2.28 0.16 -1.37", "Al 2.27 0.07 -1.43", "Al -2.28 0.16 1.44", "Al 0.08 2.38 -1.30", "Al 0.74 -2.30 1.33", "Al -1.63 -2.24 -0.05", "Al 0.10 2.39 1.50", "Al 0.00 0.02 -2.85", "Al 0.74 -2.31 -1.51", "Al 0.00 0.03 2.86", "Al -2.61 2.54 0.11", "Al 2.82 2.45 0.13", "Al 3.11 -2.29 -0.14", "Al -1.63 -2.24 2.79", "Al -1.63 -2.24 -2.89"]}, "in_the_perfect_crystal": {"nearest_atoms": "12 Al at 2.82–2.83 Å", "ang_off_its_site": 0.0, "host_atoms_that_moved_over_0.3_bonds": 0, "Lowdin_charge_e": 0.04, "moment_added_to_the_cell_muB": 0.0, "atoms": ["Si 0.00 0.00 0.00", "Al -2.44 0.00 1.41", "Al 2.44 0.00 -1.41", "Al 2.44 0.00 1.41", "Al -2.44 0.00 -1.41", "Al -0.81 2.30 1.41", "Al 0.81 -2.30 -1.41", "Al 0.81 -2.30 1.41", "Al -0.81 2.30 -1.41", "Al 1.63 2.31 0.00", "Al -1.63 -2.31 0.00", "Al 0.00 0.00 2.83", "Al 0.00 0.00 -2.83", "Al 3.27 -2.31 0.00", "Al -3.27 2.31 0.00", "Al 1.63 2.31 2.84", "Al -1.63 -2.31 2.84", "Al -1.63 -2.31 -2.84", "Al 1.63 2.31 -2.84"]}}, "run_times": ["PBEsol relaxation of the host alone in the dipole's cell, with a search for lower electronic states, in our DFT code (630 atoms): 513 s on 32 vCPUs (AMD EPYC).", "a search of a defect's sites and shapes, with the learned potential PET-MAD, 2 runs (243 to 630 atoms): 64 to 133 s each on 16 vCPUs (Intel Xeon).", "PBEsol relaxation of the defect in the dipole's cell, with a search for lower electronic states, in our DFT code, 6 runs (630 atoms): 516 to 745 s each on 32 vCPUs (AMD EPYC).", "PBEsol single point of the host alone in the dipole's cell, on a finer mesh, in our DFT code (630 atoms): 22 s on one H100.", "PBEsol single point of the defect in the dipole's cell, on a finer mesh, in our DFT code, 3 runs (630 atoms): 21 to 24 s each on one H100.", "r²SCAN single point of the defect in the dipole's cell, with a search for lower electronic states, in our DFT code (630 atoms): 527 s on 32 vCPUs (AMD EPYC).", "r²SCAN single point of the host alone in the dipole's cell, with a search for lower electronic states, in our DFT code (630 atoms): 591 s on 32 vCPUs (AMD EPYC).", "RPBE single point of the defect in the dipole's cell, with a search for lower electronic states, in our DFT code (630 atoms): 487 s on 32 vCPUs (AMD EPYC).", "RPBE single point of the host alone in the dipole's cell, with a search for lower electronic states, in our DFT code (630 atoms): 409 s on 32 vCPUs (AMD EPYC).", "PBEsol relaxation of the host alone in the perfect supercell, with a search for lower electronic states, in our DFT code (243 atoms): 136 s on 8 vCPUs (AMD EPYC).", "PBEsol relaxation of the defect in the perfect supercell, with a search for lower electronic states, in our DFT code (243 atoms): 150 s on 8 vCPUs (AMD EPYC).", "PBEsol single point of the host alone in the perfect supercell, on a finer mesh, in our DFT code (243 atoms): 67 s on 32 vCPUs (AMD EPYC).", "PBEsol single point of the defect in the perfect supercell, on a finer mesh, in our DFT code (243 atoms): 86 s on 32 vCPUs (AMD EPYC).", "r²SCAN single point of the defect in the perfect supercell, with a search for lower electronic states, in our DFT code (243 atoms): 188 s on 8 vCPUs (AMD EPYC).", "r²SCAN single point of the host alone in the perfect supercell, with a search for lower electronic states, in our DFT code (243 atoms): 176 s on 8 vCPUs (AMD EPYC).", "RPBE single point of the defect in the perfect supercell, with a search for lower electronic states, in our DFT code (243 atoms): 140 s on 8 vCPUs (AMD EPYC).", "RPBE single point of the host alone in the perfect supercell, with a search for lower electronic states, in our DFT code (243 atoms): 156 s on 8 vCPUs (AMD EPYC)."]}